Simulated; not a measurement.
{"material": "Fm-3m PtIn₂(111) on P-6m2 InSe(0001)", "family": "metals on semiconductors and insulators", "design": {"substrate": "InSe P-6m2", "film": "PtIn2", "fit": 1}, "method": "One abrupt interface between two stoichiometric slabs in vacuum, at 0 K, with the film strained to the substrate. Indices are on the axes of each space group's standard setting. Each crystal was relaxed beforehand in r²SCAN+rVV10 in VASP. The learned potential PET-MAD ranked its faces and endings, and with D3 chose the arrangement, and but for magnetic metals and some other magnets set the film's thinning and inner displacements and each slab's far face, which DFT holds as they are. r²SCAN+rVV10 in our DFT code (PAW, 480 eV, dipole correction) relaxed up to 6 Å on each side of the interface, and the same atoms of each slab alone, for up to three pairs of endings. The values are those of the pair with the highest work of separation less the cost of its two cuts, which is the potential's less what the bare slabs gain in DFT. Band edges are those of the unstrained bulk crystals in HSE06, plus any spin–orbit shift from r²SCAN in VASP, lined up by the atoms' potentials in each slab's middle, and followed to the interface along any field there.", "check_against_measurements": {"summary": "The barriers were compared with published measurements on 249 pairs, whatever face was measured and with a pair's two barriers related by its measured gap, and were 0.45 eV off for electrons and 0.53 for holes (root mean square), with the largest misses on wide gaps. Their differences between two substrates under one metal beat predicting none, though for electrons only narrowly without the gaps of over 5 eV, but those between two metals on one substrate didn't: they were 0.44 eV off against 0.38, though 70% of those measured at 0.2 eV or more had the right sign. The works were compared with those of 62 pairs, mostly from liquid drops on ceramics or glass and then raised by 28% (the median by which the solid metals' calculated surface energies exceed their liquids' measured surface tensions), and were 0.76 J/m² too high on average, most of all on nitrides, SiC and diamond, and their differences were worse than predicting none (1.04 against 0.54 J/m²). The dipole is unchecked. Where two metals' barriers were calculated to differ by 0.65 eV or more, the measured difference was typically a third of that, so a ranking of metals is the calculation's, and may not hold in real contacts. The 25 electron barriers that were calculated at 0.6 eV or less, with 1.5 eV or more for holes, were 0.5 eV too low on average. About a fifth of the library was added after this comparison: most of its magnets, ordered alloys and semimetals, every crystal of over 24 atoms, and those with Pr, Nd or a noble gas. Eleven electron barriers with those metals, seven of them Cr's, were then 0.77 eV off, or 0.43 without Cr on BN, which was 2.2 eV too low. Three more were stopped unfinished.", "properties": {"electron barrier": {"bar": "missed, with an error in a change of substrate of 0.63 eV, against a bar of 0.40 and 1.31 for predicting no change", "least_change_taken_as_resolved": "0.65 eV"}, "hole barrier": {"bar": "missed, with an error in a change of substrate of 0.80 eV, against a bar of 0.40 and 1.71 for predicting no change", "least_change_taken_as_resolved": "0.8 eV"}}, "failed": {"a barrier's change between two metals on one substrate": "an error of 0.44 eV, against a bar of 0.40 and 0.38 for predicting no change", "work of separation": "an error in a change of 1.04 J/m², against a bar of 0.45 and 0.54 for predicting no change"}}, "known_limit": "Against measurements of liquid metals on crystals with a gap, this method's works of separation did worse than predicting no change. They are those of ideal, clean faces, and can be many times the measured ones, above all on diamond, SiC and nitrides.", "warnings": ["Nothing tests how far the two crystals would react in time, or whether this interface could be grown. Other faces, endings or oxygen contents can give very different values."], "caution": "Some of these results are doubtful; see the notes after them.", "substrate": {"formula": "InSe", "space_group": "P-6m2", "lattice_lengths_A": [4.026, 4.026, 16.891], "face": "(0001)", "cells_in_the_ending": 1, "outer_planes_before_relaxing": "Se, In at 1.3 Å", "on_the_relaxed_bare_face": "each element's outermost atom lies at a depth of 0.0 Å for Se and 1.3 Å for In", "hse06_gap_eV": 1.1, "r2scan_rvv10_gap_without_spin_orbit_coupling_eV": 0.79, "spin_orbit_coupling_included": true, "bare_ionisation_energy_eV": 5.66, "bare_electron_affinity_eV": 4.56}, "film": {"formula": "PtIn2", "space_group": "Fm-3m", "lattice_lengths_A": [6.387, 6.387, 6.387], "face": "(111)", "cells_in_the_ending": 1, "outer_planes_before_relaxing": "In, Pt at 0.9 Å, In at 1.8 Å", "on_the_relaxed_bare_face": "each element's outermost atom lies at a depth of 0.0 Å for In and 0.7 Å for Pt", "note": "The lattice lengths are the unstrained crystal's, and the bare levels the strained film's.", "bare_work_function_eV": 4.15}, "fit": "3 cells of PtIn₂(111) on 4 of InSe(0001), with [11-2] along [11-20], in 56.1 Å² and 100 atoms; the film is strained by +2.9% and +2.9% in the plane and −3.0% along its normal", "values": {"electron_barrier_eV": -0.26, "hole_barrier_eV": 1.36, "work_of_separation_J_per_m2": 0.4, "shortest_distance_across_A": 3.03, "interface_dipole_eV": -0.15}, "standard_errors": {"electron_barrier_eV": 0.26, "hole_barrier_eV": 0.26, "interface_dipole_eV": 0.26}, "definitions": {"electron_barrier_eV": "The substrate's conduction edge less the Fermi level.", "hole_barrier_eV": "The Fermi level less the substrate's valence edge.", "work_of_separation_J_per_m2": "The energy to part the interface into two relaxed slabs, with the film still strained.", "shortest_distance_across_A": "The shortest distance between an atom of the substrate and one of the film.", "interface_dipole_eV": "How far joining raises the film's levels against the substrate's, from where a common vacuum level puts them.", "standard_errors": "Rough allowances for tied endings, a field in a slab, charge in r²SCAN's bands or a semimetal's gap on the k-mesh. They aren't statistical, and leave out the method's own error."}, "search": ["the learned potential PET-MAD, with D3's dispersion, relaxed 32 placings, and has a work of separation of 0.48 J/m² for this one", "InSe ends, before relaxing and in one cell of its face, in Se, In at 1.3 Å", "PtIn₂ ends, before relaxing and in one cell of its face, in In, Pt at 0.9 Å, In at 1.8 Å"], "other_endings": [], "bonding": "shortest distance across 3.03 Å (In–Se, the film's atom first); contacts within 1.17 times their covalent radii and 0.7 Å of both atoms' shortest: In–Se 3.6 per nm² at 3.03–3.06 Å", "structure": {"cell_A": [[8.052, 0.0, 0.0], [-4.026, 6.973, 0.0], [0.0, 0.0, 60.48]], "symbols": "Se In In Se Se In In Se Se In In Se Se In In Se Se In In Se Se In In Se Se In In Se Se In In Se Se In In Se Se In In Se Se In In Se Se In In Se Se In In Se Se In In Se Se In In Se Se In In Se In Pt In In Pt In In Pt In In Pt In In Pt In In Pt In In Pt In In Pt In In Pt In In Pt In In Pt In In Pt In", "substrate_atoms": 64, "positions_from_the_learned_potential_A": [[0.0, 0.01, 7.54], [0.0, 2.33, 8.81], [0.0, 2.32, 11.6], [0.0, 0.0, 12.86], [2.01, 1.16, 15.99], [0.0, 0.0, 17.25], [0.0, 0.0, 20.04], [2.01, 1.16, 21.31], [0.0, 0.0, 24.43], [0.0, 2.32, 25.7], [0.0, 2.32, 28.49], [0.0, 0.0, 29.76], [2.01, 1.16, 32.88], [8.05, 0.0, 34.12], [4.03, 6.95, 36.91], [2.0, 1.17, 38.22], [-2.01, 3.49, 7.54], [-2.01, 5.82, 8.81], [-2.01, 5.81, 11.6], [-2.01, 3.49, 12.86], [0.0, 4.65, 15.99], [-2.01, 3.49, 17.25], [-2.01, 3.49, 20.04], [0.0, 4.65, 21.31], [-2.01, 3.49, 24.43], [-2.01, 5.81, 25.7], [-2.01, 5.81, 28.49], [-2.01, 3.49, 29.76], [0.0, 4.65, 32.88], [-2.01, 3.48, 34.13], [-1.94, 3.46, 36.94], [0.02, 4.62, 38.36], [4.03, 0.01, 7.54], [4.03, 2.33, 8.81], [4.03, 2.32, 11.6], [4.03, -0.0, 12.86], [6.04, 1.16, 15.99], [4.03, -0.0, 17.25], [4.03, -0.0, 20.04], [6.04, 1.16, 21.31], [4.03, -0.0, 24.43], [4.03, 2.32, 25.7], [4.03, 2.32, 28.49], [4.03, -0.0, 29.76], [6.04, 1.16, 32.88], [-0.0, 6.97, 34.13], [0.01, 6.91, 36.95], [6.05, 1.11, 38.25], [2.02, 3.49, 7.54], [2.02, 5.82, 8.81], [2.01, 5.81, 11.6], [2.01, 3.49, 12.86], [4.03, 4.65, 15.99], [2.01, 3.49, 17.25], [2.01, 3.49, 20.04], [4.03, 4.65, 21.31], [2.01, 3.49, 24.43], [2.01, 5.81, 25.7], [2.01, 5.81, 28.49], [2.01, 3.49, 29.76], [4.03, 4.65, 32.88], [2.01, 3.49, 34.13], [2.01, 3.51, 36.94], [4.09, 4.63, 38.23], [-1.32, 6.82, 52.94], [4.05, 2.17, 52.21], [1.37, 2.17, 51.42], [4.05, 2.17, 49.49], [1.36, 2.17, 48.67], [-1.32, 6.82, 47.84], [1.36, 2.17, 45.94], [-1.31, 6.8, 45.11], [4.05, 2.17, 44.36], [-1.3, 6.79, 42.39], [4.05, 2.16, 41.66], [1.39, 2.11, 40.91], [6.74, 2.17, 52.94], [0.03, 4.5, 52.21], [5.39, 4.5, 51.42], [0.02, 4.5, 49.49], [5.39, 4.49, 48.67], [6.73, 2.17, 47.84], [5.39, 4.49, 45.94], [6.74, 2.18, 45.11], [0.02, 4.49, 44.21], [6.75, 2.2, 42.39], [0.02, 4.49, 41.42], [5.32, 4.49, 40.92], [2.71, 4.5, 52.94], [4.05, 6.82, 52.21], [1.37, 6.82, 51.42], [4.05, 6.82, 49.49], [1.36, 6.82, 48.67], [2.7, 4.49, 47.84], [1.36, 6.82, 45.94], [2.69, 4.49, 45.11], [4.05, 6.82, 44.37], [2.67, 4.48, 42.39], [4.05, 6.81, 41.68], [1.4, 6.87, 40.92]], "relaxed_positions_A": [[0.0, 0.01, 7.54], [0.0, 2.33, 8.81], [0.0, 2.32, 11.6], [0.0, 0.0, 12.86], [2.01, 1.16, 15.99], [0.0, 0.0, 17.25], [0.0, 0.0, 20.04], [2.01, 1.16, 21.31], [0.0, 0.0, 24.43], [0.0, 2.32, 25.7], [0.0, 2.32, 28.49], [0.0, 0.0, 29.76], [2.01, 1.16, 32.88], [8.05, 0.0, 34.13], [4.06, 6.95, 36.92], [2.04, 1.16, 38.18], [-2.01, 3.49, 7.54], [-2.01, 5.82, 8.81], [-2.01, 5.81, 11.6], [-2.01, 3.49, 12.86], [0.0, 4.65, 15.99], [-2.01, 3.49, 17.25], [-2.01, 3.49, 20.04], [0.0, 4.65, 21.31], [-2.01, 3.49, 24.43], [-2.01, 5.81, 25.7], [-2.01, 5.81, 28.49], [-2.01, 3.49, 29.76], [0.0, 4.65, 32.88], [-2.01, 3.49, 34.14], [-1.91, 3.46, 36.92], [0.04, 4.62, 38.35], [4.03, 0.01, 7.54], [4.03, 2.33, 8.81], [4.03, 2.32, 11.6], [4.03, 0.0, 12.86], [6.04, 1.16, 15.99], [4.03, 0.0, 17.25], [4.03, 0.0, 20.04], [6.04, 1.16, 21.31], [4.03, 0.0, 24.43], [4.03, 2.32, 25.7], [4.03, 2.32, 28.49], [4.03, 0.0, 29.76], [6.04, 1.16, 32.88], [-0.0, 6.97, 34.14], [0.05, 6.9, 36.93], [6.07, 1.12, 38.22], [2.02, 3.49, 7.54], [2.02, 5.82, 8.81], [2.01, 5.81, 11.6], [2.01, 3.49, 12.86], [4.03, 4.65, 15.99], [2.01, 3.49, 17.25], [2.01, 3.49, 20.04], [4.03, 4.65, 21.31], [2.01, 3.49, 24.43], [2.01, 5.81, 25.7], [2.01, 5.81, 28.49], [2.01, 3.49, 29.76], [4.03, 4.65, 32.88], [2.01, 3.49, 34.13], [2.01, 3.5, 36.92], [4.1, 4.61, 38.18], [-1.35, 6.77, 52.97], [4.02, 2.12, 52.24], [1.34, 2.12, 51.44], [4.02, 2.12, 49.52], [1.33, 2.12, 48.7], [-1.35, 6.77, 47.87], [1.33, 2.12, 45.96], [-1.35, 6.76, 45.13], [4.03, 2.14, 44.39], [-1.29, 6.82, 42.41], [4.07, 2.21, 41.68], [1.39, 2.16, 40.97], [6.71, 2.12, 52.97], [-0.0, 4.44, 52.24], [5.36, 4.44, 51.44], [-0.01, 4.44, 49.52], [5.36, 4.44, 48.7], [6.7, 2.12, 47.87], [5.36, 4.44, 45.96], [6.71, 2.14, 45.13], [0.01, 4.47, 44.3], [6.75, 2.21, 42.42], [0.04, 4.53, 41.53], [5.36, 4.52, 40.97], [2.68, 4.44, 52.97], [4.02, 6.77, 52.24], [1.34, 6.77, 51.44], [4.02, 6.77, 49.52], [1.33, 6.77, 48.7], [2.67, 4.44, 47.87], [1.33, 6.77, 45.96], [2.66, 4.44, 45.13], [4.03, 6.79, 44.4], [2.7, 4.51, 42.42], [4.07, 6.86, 41.7], [1.41, 6.88, 40.97]], "largest_force_eV_per_A": 0.025}, "notes_on_the_results": {"warnings": ["The Fermi level has reached r²SCAN's own conduction band, whose carriers hold it back, so the barriers are less sure. The edges are read just behind the relaxed atoms.", "A negative barrier's size isn't reliable, since the edges were corrected after the charge had settled, and the k-mesh misses the band's extremum. It means that there is little or no barrier, and that the other is about the gap."]}, "run_times": ["structure search with the learned potential PET-MAD and D3 (100 atoms): 126 s on 16 vCPUs (AMD EPYC).", "r²SCAN+rVV10 potentials and edges of a bulk crystal in our DFT code (8 atoms): 7 s on 16 vCPUs (AMD EPYC).", "HSE06 band edges of a bulk crystal in our DFT code (8 atoms): 10 s on 16 vCPUs (AMD EPYC).", "r²SCAN+rVV10 relaxation of a slab in our DFT code, 3 runs (36 to 100 atoms): 40 to 338 s each on 16 vCPUs (Intel Xeon).", "r²SCAN+rVV10 single point of a slab in our DFT code (100 atoms): 556 s on 60 vCPUs (AMD EPYC).", "r²SCAN+rVV10 single point of a slab in our DFT code, 2 runs (36 to 64 atoms): 59 to 178 s each on 16 vCPUs (Intel Xeon)."]}